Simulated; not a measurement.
{"series": "Pairs of Si on a site of Hf with a defect on a site of Si in zircon-type HfSiO4, at the charge -2", "what_changes": "the partner", "about": "These values are gathered from the members' own records, and the series may have further members that aren't given here. A pair of members is compared in the methods that have both. The methods disagree on it if two put it in opposite orders, each by more than any stated margin, and it's otherwise too close to tell if one is within that margin. Signs are counted likewise. A percentage is null where the mean size is within the margin. Agreement between methods doesn't show that they're right.", "quantities": [{"quantity": "the relaxation volume with the Fermi level tied to the valence band's edge, in Å³", "methods_and_checks": ["Plane-wave PAW DFT, from supercells' stresses, with each method on its own lattice. Against measurements, and as a share of their mean size, HSE06 missed the volumes of 12 dopants in Si, Ge, GaAs and diamond by 20% on average, the pressure shifts of 16 levels in Si, Ge, GaAs and InP by 19%, and the traceless dipoles of 6 defects in Si and diamond by 26%, with every clear sign right. Most of those levels' shifts are largely the band's own. No other host was checked, and so no oxide or nitride."], "members": [{"member": "Al on a site of Si", "HSE06": 8.9, "DD-r²SCAN": 8.5, "r²SCAN": 8.5}, {"member": "B on a site of Si", "HSE06": -2.3, "DD-r²SCAN": -2.6, "r²SCAN": -2.8}], "agreement": {"margin": 0.7, "all methods": {"on_each_member's_sign": {"agree": 2, "disagree": 0}, "on_each_pair's_order": {"agree": 1, "disagree": 0}}, "DD-r²SCAN against HSE06": {"on_each_member's_sign": {"agree": 2, "disagree": 0}, "on_each_pair's_order": {"agree": 1, "disagree": 0}, "mean_difference": -0.35, "mean_absolute_difference_as_percent_of_the_mean_size": 6.3, "mean_absolute_difference_in_changes_between_members_as_percent_of_their_mean_size": 0.9}, "r²SCAN against HSE06": {"on_each_member's_sign": {"agree": 2, "disagree": 0}, "on_each_pair's_order": {"agree": 1, "disagree": 0}, "mean_difference": -0.45, "mean_absolute_difference_as_percent_of_the_mean_size": 8.0, "mean_absolute_difference_in_changes_between_members_as_percent_of_their_mean_size": 0.9}}}]}